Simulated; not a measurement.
{"formula": "La3Pt2B2N3", "space_group": "I4/mmm", "property": "orbital make-up of the electronic states", "method": {"name": "r²SCAN, with Löwdin's projections of the states", "program": "our DFT code", "known_error": "In our tests on 61 crystals, our DFT code and VASP agreed within 0.05 eV on a centre and 1 point on a share nine times in ten, but another choice of orbitals often changes a share by 10 to 60% of itself, and typically moves a centre by 0.1 eV, or by 0.3 for an early metal's d and 0.7 for a metal's p."}, "notes": ["Our DFT code projects the states on free atoms' orbitals, made orthogonal by Löwdin's method, and our own script averages over energy, so counts and shares are approximate.", "A shell's centre is the mean energy of the middle 80% of its filled states, over all its element's atoms, and its marks are the means around their 10% and 90% points. Its count includes its share of the bonds, so a formally empty shell has one too.", "What a shell has below the lowest energy that is counted, as in the 2s bands of N, O and F, is left out, so its count can be short.", "Energies are from the Fermi level, and states are counted down to −12 eV. A shell may have gaps between its marks, so its centre is a mean and needn't be a level. Weight in a distant band can pull a mark far out, and the centre too.", "Densities of states are of both spins, and are converged to about 5%, except beside narrow peaks and in dips. Those at the Fermi level are averaged over about 0.1 eV, so beside a steep edge they take in its tail.", "The rest of the states lies in shells that aren't named, such as most elements' outer s, or in no orbital, as between the atoms. Most metals' empty p shells aren't projected on, so their neighbours' counts and shares take in part of that weight.", "The d shell of La is wide enough to take in part of the neighbours' states, so its weight in the filled states and at the Fermi level can be too high.", "The f shell of La is empty in the free atom, so its count is mixed in from other states, and its weight in the filled states and at the Fermi level depends much on the projection.", "These states are calculated without spin–orbit coupling, which would split Pt 5d."], "values": {"filled_shells": {"La 5d": {"electrons_per_atom": 1.6, "centre_eV": -3.09, "lower_mark_eV": -6.3, "upper_mark_eV": -0.5}, "La 4f": {"electrons_per_atom": 0.2, "centre_eV": -2.63, "lower_mark_eV": -5.5, "upper_mark_eV": -0.4}, "Pt 5d": {"electrons_per_atom": 8.7, "centre_eV": -4.5, "lower_mark_eV": -7.3, "upper_mark_eV": -2.4}, "B 2p": {"electrons_per_atom": 2.1, "centre_eV": -5.27, "lower_mark_eV": -8.4, "upper_mark_eV": -1.2}, "N 2p": {"electrons_per_atom": 4.0, "centre_eV": -3.52, "lower_mark_eV": -6.0, "upper_mark_eV": -2.0}}, "states_at_the_fermi_level_per_eV_per_atom": 0.22, "mean_states_per_eV_per_atom_in_ranges_from_the_fermi_level": {"−1.5 to 0 eV": 0.2, "−0.3 to 0 eV": 0.26, "0 to 0.3 eV": 0.23, "0 to 1.5 eV": 0.35}, "shares_at_the_fermi_level_percent": {"La 5d": 44, "B 2p": 14, "Pt 5d": 13, "N 2p": 9, "La 4f": 7, "the rest": 12}, "states_at_the_fermi_level_per_eV_per_atom_of_its_element": {"La 5d": 0.33, "La 4f": 0.051, "Pt 5d": 0.15, "B 2p": 0.16, "N 2p": 0.069}}, "structure": {"cell": {"a": 3.821, "c": 20.968}, "sites": [["La", "2a", 0, 0, 0], ["La", "4e", 0, 0, 0.3766], ["Pt", "4d", 0, 0.5, 0.25], ["B", "4e", 0, 0, 0.1891], ["N", "2b", 0, 0, 0.5], ["N", "4e", 0, 0, 0.1206]], "relaxed_in": "r²SCAN", "starting_structure": "a guess, made by putting other elements into a known structure and scaling its cell"}, "ground_state": {"method": "r²SCAN", "program": "our DFT code", "energy_above_hull_meV_per_atom": 94, "magnetic_order": "none"}, "notes_on_the_results": {"notes": ["Within 1.5 eV of the Fermi level the density of states, per eV and atom and averaged over about 0.1 eV, is highest (0.46) at +1.00 eV. Within 1.5 eV of the Fermi level it is lowest (0.11) at −1.40 eV."]}, "run_times": {"this_property": ["Our DFT code, r²SCAN single point with density of states (10 atoms, 10×10×10 k-mesh, 18×18×18 k-mesh for the density of states): 33 s on 16 vCPUs (AMD EPYC)."]}}